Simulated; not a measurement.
{"what": "One Ar atom of 25 eV hits α-quartz SiO₂(0001) with 9.7 geminal silanols per nm², after 6.3 exchanges per nm² of OH for Cl, along the normal, as an ion from a plasma would", "aimed_at": "a point 0.1 Å from the highest Si atom", "series": "Other records change one of the energy, the projectile, the angle, the aim and the surface.", "method": "Born–Oppenheimer dynamics on r²SCAN forces from plane-wave PAW DFT in VASP, at a cutoff of 400 eV, with the PAW files Si_GW, O_GW_new, H_GW, Cl_h and Ar_GW, the Γ point, Gaussian smearing of 0.08 eV and no dipole correction. Our script moved the atoms by velocity Verlet, with a varying time step. The slab was relaxed in r²SCAN, to forces of 0.04 eV/Å, and starts at rest, with no thermal or zero-point motion. The Ar arrives as a neutral atom with 25 eV far from the surface, and stands for an ion that has been neutralised on its way in. The atoms at the slab's back are on weak springs, with friction and a mass of at least 16 daltons, so that they take up the shock as a deep solid would. Atoms over 4.8 Å to the side of the first contact have a weaker friction, which takes up what would have spread sideways, unless the projectile has touched them or they're off their sites. Spin-polarised states are tried as atoms come loose. They're also tried every 70 steps while a bond is broken. If a trial's state is lower, and the atom or group that gains the moment is loose, that gets the difference back as motion, having been pulled back by too high a state. Otherwise the difference is lost. Whatever comes clear of the slab is taken out of the cell, and its energy is corrected for the rest of its way by calculating it and the slab apart. The run ends 60 fs after the last atom had 1 eV or was on its way out, or at a limit of time or steps. It goes on for up to 510 fs after the hardest collision while a halogen, or a projectile heavier than He, is driven in and most of the energy is potential, since it may then rebound. If a bond has changed, an atom other than H is over 2 Å from its place, or the slab has gained or lost an atom, it's then relaxed with its back held, which is a sudden quench.", "surface": "The slab was cut from the bulk crystal, with five planes of Si. Its lowest layers are held at the bulk's places, and their cut bonds are capped with OH. Its top was annealed with the learned potential PET-MAD-S 1.6, and r²SCAN+rVV10 then chose among several forms. The modified layer is the lowest of 8,520 structures that a search on learned potentials tried, of which r²SCAN+rVV10 in our DFT code relaxed and ranked the best. It needn't be the form that a plasma leaves. The cell is Si₃₅Cl₉O₇₅H₁₉, over 144 Å², and 12.1 Å thick. Here only 49 atoms count as its back, and the rest are free. Before the impact, as judged by distance, 8 of the cell's 9 Cl atoms are already bonded to the host (as 6 SiCl and 1 SiCl₂), and these molecules or ions lie loose on it: 1 HCl.", "known_errors": "This is one trajectory, and no yield or mean. The first collision changes smoothly with the aim and the energy, but what leaves and what damage stays can change wholly with a shift of a few tenths of an Å, as a real surface's vibrations would bring. The surface is undamaged, where one under a plasma is soon disordered. The electrons stay in their ground state, so an ion's neutralisation energy and any heating of the electrons are left out. Along the part of its path that lies no more than 1 Å outside the slab, Lindhard and Scharff's formula puts the projectile's loss to them at 1.4 eV (6% of its energy), which is only a rough guide for so slow an atom, and ignores the slab's gap, which should lessen it. The usual cells' sizes and frictions were tested with the learned potential NEP89 and a ZBL repulsion, on 780 impacts of Ar at 25 to 75 eV on 13 surfaces, against cells of about 800 to 1,500 atoms, which for the amorphous ones were wider but no deeper. The projectile's fate was the same in 97%, and the energy that it kept differed by a mean 0.4% of the impact's. Where either cell lost an atom off its top, both lost as many in about 70%. The counts of broken bonds differed by 28% of their mean. This sort of impact hasn't been checked against measurements.", "doubts": ["Some of these results are doubtful; see the notes after them."], "depths": "Depths count down from the host's top, which is the highest atom of its own elements in the slab at rest, outside any loose molecule, and are negative above that. Bonds are judged by distance.", "first_atoms_near_the_line_of_flight_in_r²SCAN": [{"atom": "Cl", "depth_Å": -2.73, "off_the_line_by_Å": 1.97, "bonded_to": "1 H", "its_shortest_bond_Å": 1.3, "Bader_charge_e": -0.42}, {"atom": "H", "depth_Å": -1.72, "off_the_line_by_Å": 1.32, "bonded_to": "1 Cl", "its_shortest_bond_Å": 1.3, "Bader_charge_e": 0.4}, {"atom": "O", "depth_Å": 0.0, "off_the_line_by_Å": 1.23, "bonded_to": "1 Si and 1 H", "its_shortest_bond_Å": 0.99, "Bader_charge_e": -1.49}, {"atom": "Cl", "depth_Å": 0.19, "off_the_line_by_Å": 1.8, "bonded_to": "1 Si", "its_shortest_bond_Å": 2.01, "Bader_charge_e": -0.75}], "outcome_in_r²SCAN": "The Ar is reflected, and keeps 0.86 eV (3.4% of its energy). Knocked off the top: HCl (loose before the impact). Once relaxed, atoms of the slab that have moved by over 1 Å: 2 H (the deepest began 0.2 Å beneath the host's top), of which 1 took a like atom's place (1 with no change of bonds, as when a group turns). The furthest move is 1.55 Å. Bonds between its remaining atoms that are broken: none. New ones: none.", "the_trajectory_in_r²SCAN": {"fs": 444, "steps": 303, "the_projectile's_greatest_depth_Å": -0.56, "its_closest_approaches_Å": {"Cl": 1.81, "H": 2.03, "O": 2.16, "Si": 2.0}, "what_came_clear": [{"what": "HCl (loose before the impact)", "through": "the top", "clear_after_fs": 207, "from_depths_Å": [-1.7, -2.7], "kinetic_energy_far_away_eV": 1.69, "degrees_from_the_normal": 75, "cost_of_the_rest_of_its_way_when_taken_out_eV": 0.05, "kinetic_energy_of_spinning_and_vibrating_then_eV": 0.01}, {"what": "Ar", "through": "the top", "clear_after_fs": 384, "kinetic_energy_far_away_eV": 0.86, "degrees_from_the_normal": 27, "turned_by_degrees": 153, "cost_of_the_rest_of_its_way_when_taken_out_eV": 0.01}], "greatest_kinetic_energy_of_one_of_the_slab's_atoms_eV": {"Si": {"in_the_trajectory": 1.68, "from_a_head-on_collision_of_two_free_atoms": 24.24}, "O": {"in_the_trajectory": 3.18, "from_a_head-on_collision_of_two_free_atoms": 20.42}, "Cl": {"in_the_trajectory": 14.45, "from_a_head-on_collision_of_two_free_atoms": 24.91}, "H": {"in_the_trajectory": 0.34, "from_a_head-on_collision_of_two_free_atoms": 2.4}}, "where_the_energy_is_at_the_end_eV": {"the_motion_of_all_that_left": 2.56, "the_motion_of_all_that_stayed": 5.15, "potential_energy": 5.09, "taken_up_by_friction": 12.71, "lost_by_the_total's_error": -0.5}, "some_steps": {"columns": ["fs", "the projectile's depth, Å", "its kinetic energy, eV", "its nearest atom, Å", "the slab's kinetic energy, eV", "the potential energy, eV"], "rows": [[1.2, -5.85, 25.01, "Cl 3.69", 0.0, -0.01], [7.1, -5.2, 24.92, "Cl 3.16", 0.0, 0.08], [13.0, -4.55, 24.47, "Cl 2.69", 0.01, 0.51], [19.0, -3.91, 23.18, "Cl 2.34", 0.1, 1.71], [25.1, -3.28, 21.69, "H 2.13", 0.69, 2.62], [31.4, -2.65, 21.54, "H 2.07", 1.83, 1.61], [37.8, -2.03, 21.19, "H 2.42", 2.38, 1.4], [44.2, -1.44, 16.9, "Cl 2.08", 2.73, 5.32], [51.1, -0.94, 6.22, "Cl 1.81", 7.21, 11.56], [89.9, -0.58, 0.37, "Si 2.54", 12.08, 12.33], [211.4, -1.01, 0.18, "Cl 3.07", 8.46, 10.62], [290.9, -1.95, 0.72, "Cl 3.07", 7.15, 8.38], [382.4, -3.6, 0.87, "Cl 4.06", 5.03, 6.95], [422.9, null, null, null, 4.6, 6.27]]}}, "the_hardest_collision": {"about": "The step with the greatest force on the projectile, before anything had left. Its potential energy counts from the slab at rest and the projectile far away, and is a single point in each method on r²SCAN's structures.", "fs": 51.1, "depth_Å": -0.94, "nearest_atom": "Cl", "distance_Å": 1.81, "r²SCAN_force_eV_per_Å": 27.1, "the_projectile's_kinetic_energy_eV": 6.22, "potential_energy_eV": {"r²SCAN": 11.56, "r²SCAN+rVV10": 11.39, "PBEsol": 10.8, "RPBE": 11.93}, "the_methods'_spread": "1.13 eV, which is 5% of the impact's energy"}, "afterwards": {"about": "The slab was relaxed in r²SCAN to forces of 0.05 eV/Å, which can leave a few tenths of an eV of strain. The lasting energy is that of this slab, and of each atom or group that was taken out, relaxed and at rest, over the untouched slab's and the free projectile's. The other methods' are single points on r²SCAN's structures.", "lasting_energy_eV (negative is downhill)": {"r²SCAN": 0.23, "r²SCAN+rVV10": 0.35, "PBEsol": 0.32, "RPBE": 0.04}, "methods_on_its_sign": "too near zero to tell", "starting_places_with_no_like_atom_within_1_Å": "1 Cl and 2 H", "the_furthest_moves_of_over_1_Å": ["H from -1.06 1.73 -0.23 to -1.54 0.50 0.58", "H from 0.49 3.33 -0.07 to -0.52 2.52 -0.26"]}, "starting_structure": {"about": "36 atoms at and beneath the first contact, relaxed in r²SCAN. All places are in Cartesian Å, with x and y from the aim, and z from the host's top. The line of flight crosses x = y = 0 at z = -1.12.", "cell": [[6.439, 11.153, 0.0], [-12.878, 0.0, 0.0], [0.0, 0.0, 26.1]], "r²SCAN_gap_on_these_k-points_eV": 6.01, "atoms": ["Cl 0.03 1.97 2.73", "H -0.39 1.26 1.72", "Cl 0.62 -4.91 0.69", "Cl 3.82 -1.02 0.66", "Cl 2.73 3.59 0.61", "O -0.94 0.78 0.00", "H 0.49 3.33 -0.07", "Cl -4.43 -1.28 -0.12", "H 4.06 1.02 -0.14", "Cl 0.46 -1.73 -0.19", "H -1.06 1.73 -0.23", "O -0.30 3.28 -0.65", "O 4.40 1.63 -0.82", "Si 4.67 -1.77 -1.06", "Si -0.09 -0.03 -1.12", "Si 3.64 3.01 -1.13", "Si -3.75 -2.89 -1.13", "Si -0.90 4.68 -1.20", "O 1.21 0.77 -1.66", "O -3.45 2.42 -1.83", "O 2.16 -4.43 -1.83", "O -2.37 -2.49 -1.86", "O 3.45 -2.13 -2.07", "O 2.51 2.93 -2.28", "O -0.98 -0.32 -2.44", "Si 2.51 -3.20 -2.85", "Si 1.57 1.75 -2.90", "Si -2.00 -1.43 -3.02", "O 1.22 -2.42 -3.47", "O 0.26 2.45 -3.53", "O -3.33 -0.68 -3.54", "O 2.32 0.95 -4.09", "O -2.26 2.47 -4.19", "O -1.31 -2.21 -4.25", "Si 0.20 -2.51 -4.74", "Si -0.77 2.26 -4.77"]}, "notes_on_the_results": {"doubts": ["The total energy rose by up to 0.51 eV (2% of the impact's energy)."]}, "run_times": ["r²SCAN relaxation in VASP (138 atoms): 2,755 s on 32 vCPUs (AMD EPYC).", "single points of a free atom or molecule in VASP, in several spin states (r²SCAN), 2 runs (1 to 2 atoms): 32 to 86 s each on 16 vCPUs (AMD EPYC).", "a leg of a r²SCAN trajectory in VASP, 3 runs (139 atoms): 2,645 to 7,297 s each on 32 vCPUs (Intel Xeon).", "single points in VASP (r²SCAN, r²SCAN+rVV10, PBEsol, RPBE), 3 runs (136 to 139 atoms): 293 to 391 s each on 32 vCPUs (AMD EPYC, Intel Xeon).", "single points of a free atom or molecule in VASP, in several spin states (r²SCAN, r²SCAN+rVV10, PBEsol, RPBE), 2 runs (1 to 2 atoms): 54 to 106 s each on 16 vCPUs (AMD EPYC).", "r²SCAN relaxation in VASP, after an impact (136 atoms): 1,859 s on 32 vCPUs (AMD EPYC).", "r²SCAN relaxation in VASP, after an impact (2 atoms): 57 s on 4 vCPUs (AMD EPYC).", "r²SCAN single point in VASP, with Bader's charges by critic2 (138 atoms): 158 s on 32 vCPUs (AMD EPYC)."]}